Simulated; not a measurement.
{"reaction": "Pt(acac)2 + N2H4 → Pt(acac)2(NH2)2", "what": "Oxidative addition in the gas: the metal inserts into the N–NH2 bond of N2H4.", "abbreviations": {"acac": "acetylacetonate, C5H7O2"}, "about": "One reaction of two uncharged molecules in the gas. The first is a precursor for atomic layer or chemical vapour deposition, a fragment of one or the product of its earlier exchanges, and the other a co-reactant, etchant, by-product or radical that it may meet. Such reactions run where doses overlap, and are only analogues of those on a surface. The reaction was listed by rule, so the same pair may react faster in another way, and its molecules may never have been made. Each is taken as a monomer, though some, such as BH3 and many of Al's, dimerise. Formulas show which atoms are joined, and no multiple bonds.", "method": {"program": "PySCF 2.15.1, in Gaussian basis sets with density fitting. Elements beyond Kr have scalar-relativistic core potentials, and lighter ones no relativity.", "search": "The learned potential OrbMol-v2 searched each molecule's shapes, conformers and spins. It sought the path from random guesses with the bonds half made, and by drawing the free molecules together, and followed each saddle down on both sides. Isomers of one complex are taken to interconvert freely.", "structures": "The lowest few forms of each molecule and the lowest path's saddles were relaxed in ωB97X-D3(BJ), in def2-TZVP with def2-SVP on C and H. So were that path's intermediates, and the reactants' complex and the deepest one where the potential binds them by over 34 kJ/mol, in one whole spin. That functional also gave the harmonic vibrations (by finite differences), the dipoles, the Mayer bond orders and the Hirshfeld charges, whose free atoms are spherical, spin-restricted Hartree–Fock ones.", "energies": "Single points on those structures in def2-TZVPD, with no counterpoise correction. ωB97M-V is the main method, and each molecule has the spin that is lowest in it. Open shells are unrestricted, and so is a singlet saddle, pair's complex or molecule with a partly filled d shell, where ωB97X-D3(BJ) finds that lower. Those states were tested for stability only in that functional, from which the others start. The d⁰ molecules of Cr, Ru and Os were tested too, unless a doubt says otherwise, but are taken as open shells only where all four functionals prefer that by 8 kJ/mol or more, since exact exchange favours it. Other singlet molecules are restricted and untested. r²SCAN has no exact exchange, and usually puts barriers too low. Spin–orbit coupling is left out, but for the levels of free O, OH and halogen atoms, which are from separate first-order PBE0 runs in our DFT code.", "thermal_terms": "Ideal gases at 1 bar, of rigid rotors with unscaled harmonic vibrations, each in one conformer. The entropy of modes under about 100 cm⁻¹ is damped by Grimme's formula. All the methods share these terms.", "rates": "Transition-state theory from the free reactants over each saddle, with Eckart's tunnelling. That is in series with their meeting, as hard spheres 5 Å across, and with the products' parting, by detailed balance with such a meeting (or for a single product, with its falling apart at kT/h). They're forward rates, in the limit of high pressure, with any complex in a steady state. An error of 10 kJ/mol changes one eightfold at 300 °C. The shared entropies' error can be tenfold too, and isn't in the spread."}, "known_errors": ["Against measurements on small molecules, ωB97M-V missed three of our five marks. Its reaction enthalpies are off by 7 kJ/mol on average (8%) in 27 cases with no transition metal, which passed, and by 20 (24%) in 14 with one, which missed. Its 16 rates of abstraction are off threefold on average, which passed. Its 12 other rates are off twentyfold, and their changes between like cases by 106%, which missed. The worst are its only two of transition metals: Ti(NMe2)4 with NH3 is ten million times too slow, for no known reason, and Fe(CO)4 with H2, which changes spin, 20,000 times too fast. Its 20 activation energies are off by 7 kJ/mol (42%), which missed. In that order CCSD(T), which lacks that Ti case, is off by 6%, 16%, elevenfold, eightfold and 21%. Four more cases have no calculated rate. Nearly all the rates are of silanes and germanes, and none is of Mo, W, Ru, Rh or Ir, nor of an exchange between centres, a silylation, an addition to an oxo or a transfer of O.", "In 47 random cases with a rate, most of them small, a separate search from other random starts gave one over ten times higher in 1 (2%), by 300,000 times, and over ten times lower in 2.", "DFT refines only the potential's lowest saddle for a stage, unless that fails. "], "molecules": {"Pt(acac)2": {"spin": "singlet", "charges_e": ["Pt +0.34"], "dipole_D": 0.0, "symmetry_number": 4}, "N2H4": {"spin": "singlet", "reacting_bonds": ["N–N 1.42 Å, order 1.08"], "charges_e": ["N -0.23"], "dipole_D": 2.04, "symmetry_number": 2}, "Pt(acac)2(NH2)2": {"spin": "singlet", "reacting_bonds": ["Pt–N 1.98 Å, order 1.00"], "charges_e": ["Pt +0.69"], "dipole_D": 1.95, "symmetry_number": 2}}, "the_parted_bond_in_the_product": "N–N 2.91 Å, order 0.00", "reaction_enthalpy_at_298_K_kJ_mol": {"ωB97M-V": -7.3, "PW6B95-D3(BJ)": -1.2, "PBE0-D3(BJ)": -11.9, "r²SCAN-D4": -51.2, "range": "50.0 kJ/mol, 279% of their mean size", "signs": "too near zero to tell"}, "of_which_zero_point_kJ_mol": -1.2, "reaction_entropy_at_298_K_J_mol_K": -158.9, "ωB97M-V_reaction_free_energy_at_1_bar_kJ_mol": {"100 °C": 52.3, "200 °C": 68.2, "300 °C": 83.8, "400 °C": 99.1}, "paths": [{"whole_spin": "singlet", "tries": 200, "path": "The lowest found. A lower one may exist.", "stages": [{"saddle_between": "the reactants' complex and the product, by descents on the potential, whose saddle is like this one", "imaginary_mode_cm-1": "626i", "enthalpy_over_the_free_reactants_at_298_K_kJ_mol": {"ωB97M-V": 240.3, "PW6B95-D3(BJ)": 230.9, "PBE0-D3(BJ)": 231.0, "r²SCAN-D4": 196.9, "range": "43.4 kJ/mol, 19% of their mean size", "signs": "agree"}, "of_which_zero_point_kJ_mol": -8.4, "entropy_at_298_K_J_mol_K": -146.1, "parting": ["N–N 2.07 Å, order 0.56"], "forming": ["Pt–N 1.97 Å, order 0.88", "Pt–N 2.23 Å, order 0.50"], "charge_on_the_first_reactants_atoms_e": -0.04, "spin_on_them": 0.31, "structure_Å": "Pt 0.00 0.00 0.00; C -0.18 -2.00 -3.77; H -0.73 -1.22 -4.31; H -0.55 -2.99 -4.07; H 0.88 -1.91 -4.04; C -0.33 -1.77 -2.28; O 0.10 -0.63 -1.90; C -0.90 -2.76 -1.48; H -1.22 -3.67 -1.98; C -1.10 -2.70 -0.08; C -1.71 -3.88 0.63; H -2.63 -3.56 1.13; H -1.02 -4.23 1.41; H -1.94 -4.71 -0.05; O -0.81 -1.73 0.68; C 1.50 -0.55 2.98; H 0.69 -1.23 3.28; H 2.25 -0.49 3.78; H 1.98 -0.99 2.08; C 0.92 0.80 2.63; O -0.11 0.81 1.82; C 1.42 1.96 3.17; H 2.14 1.87 3.98; C 1.05 3.30 2.75; C 1.46 4.43 3.68; H 1.23 5.40 3.23; H 2.54 4.37 3.90; H 0.93 4.33 4.64; O 0.47 3.58 1.69; N 0.87 1.68 -0.53; H 0.97 2.44 0.15; H 1.03 1.92 -1.49; N -1.19 1.82 -0.47; H -1.08 2.42 0.35; H -1.07 2.41 -1.29"}], "lowest_complexes_found": [{"what": "the reactants' complex", "enthalpy_over_the_free_reactants_at_298_K_kJ_mol": {"ωB97M-V": -27.9, "PBE0-D3(BJ)": -25.6, "r²SCAN-D4": -24.3, "range": "3.6 kJ/mol, 14% of their mean size", "signs": "agree"}, "entropy_at_298_K_J_mol_K": -143.1, "parting": ["N–N 1.44 Å, order 1.07"], "forming": ["Pt–N 2.99 Å, order 0.05", "Pt–N 2.02 Å, order 0.74"], "charge_on_the_first_reactants_atoms_e": -0.2}]}], "rates": {"°C": [100, 200, 300, 400], "log10_rate_constant_cm3_per_molecule_and_s": {"ωB97M-V": [-47.6, -40.4, -35.7, -32.3], "PW6B95-D3(BJ)": [-46.3, -39.4, -34.8, -31.6], "PBE0-D3(BJ)": [-46.4, -39.4, -34.9, -31.6], "r²SCAN-D4": [-41.6, -35.7, -31.7, -29.0], "range": [6.0, 4.7, 4.0, 3.3]}, "ωB97M-V_log10_chance_per_collision": [-38.3, -31.1, -26.4, -23.1], "ωB97M-V_limited_at_300_°C_by": "a saddle", "ωB97M-V_tunnelling_factor_at_the_highest_saddle": [1.3, 1.2, 1.1, 1.1]}, "doubts": ["A single product has to lose its energy in collisions, so at a reactor's low pressure the rate can be far lower, or the product may fall apart in another way.", "Some of these results are doubtful; see the notes after them."], "notes_on_the_results": {"doubts": ["The singlet saddle mixes spins (⟨S²⟩ is 0.12 in ωB97M-V, for 0), so one determinant describes it poorly, and nothing was projected out.", "A complex didn't converge in PW6B95-D3(BJ)."]}, "run_times": ["search over shapes, conformers and spins, with the learned potential OrbMol-v2, 2 runs (29 to 35 atoms): 145 to 301 s each on 16 vCPUs (AMD EPYC).", "ωB97X-D3(BJ) relaxations and vibrations, and single points in four functionals, in PySCF (29 atoms): 3,255 s on 16 vCPUs (AMD EPYC).", "search over shapes, conformers and spins, with the learned potential OrbMol-v2 (6 atoms): 16 s on 4 vCPUs (AMD EPYC).", "ωB97X-D3(BJ) relaxations and vibrations, and single points in four functionals, in PySCF (6 atoms): 35 s on 4 vCPUs (AMD EPYC).", "ωB97X-D3(BJ) relaxations and vibrations, and single points in four functionals, in PySCF (35 atoms): 7,101 s on 32 vCPUs (AMD EPYC).", "search for a reaction's path, with the learned potential OrbMol-v2, 2 runs (35 atoms): 1,961 to 2,298 s each on 16 vCPUs (AMD EPYC).", "ωB97X-D3(BJ) saddle search and vibrations, and single points in four functionals, in PySCF (35 atoms): 13,227 s on 32 vCPUs (AMD EPYC).", "ωB97X-D3(BJ) relaxation of a complex, its vibrations, and single points in four functionals, in PySCF (35 atoms): 19,010 s on 32 vCPUs (Intel Xeon)."]}